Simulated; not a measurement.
{"series": "Whole layers on monolayer WSe₂", "what_changes": "the metal", "about": "These values are gathered from the members' own records, and the series may have further members that aren't given here. A pair of members is compared in the methods that have both. The methods disagree on it if two put it in opposite orders, each by more than any stated margin, and it's otherwise too close to tell if one is within that margin. Signs are counted likewise. A percentage is null where the mean size is within the margin. Agreement between methods doesn't show that they're right.", "quantities": [{"quantity": "layer 1's energy per atom over the bulk metal, in eV", "methods_and_checks": ["Slab DFT in our DFT code, on pseudomorphic layers in the face's smallest cell, whose stacking r²SCAN+rVV10 chose and each method relaxed (VASP's values are single points). A negative first layer wets. This method missed our own mark against measurements. In r²SCAN+rVV10 the first layer's sign gave the observed growth in 29 of 35 pairs, and wrongly said 'wets' in 1 and 'does not wet' in 5, while guessing that metals alone are wetted gets 29. Most of the latter misses are cobalt's. Real growth needn't be in equilibrium, and no nitride or carbide was among those pairs. On twelve of their own faces, metals' layers, which should be zero, were within 0.04 eV of it (about 1% of their cohesive energies). The smallest cell can hold a layer that isn't stable. "], "members": [{"member": "Ag", "r²SCAN+rVV10": 1.18, "PBEsol": 1.17, "rev-vdW-DF2": 1.0}, {"member": "Al", "r²SCAN+rVV10": 1.38, "PBEsol": 1.26, "rev-vdW-DF2": 1.11}, {"member": "Au", "r²SCAN+rVV10": 1.5, "PBEsol": 1.44, "rev-vdW-DF2": 1.26}, {"member": "Hf", "r²SCAN+rVV10": 1.75, "PBEsol": 1.68, "rev-vdW-DF2": 1.73}, {"member": "Ir", "r²SCAN+rVV10": 3.92, "PBEsol": 3.87, "rev-vdW-DF2": 3.72}, {"member": "Mg", "r²SCAN+rVV10": 0.48, "PBEsol": 0.46, "rev-vdW-DF2": 0.39}, {"member": "Mo", "r²SCAN+rVV10": 3.76, "PBEsol": 3.56, "rev-vdW-DF2": 3.63}, {"member": "Nb", "note": "Its own record lists doubts.", "r²SCAN+rVV10": 2.64, "PBEsol": 2.55, "rev-vdW-DF2": 2.63}, {"member": "Pb", "note": "Its own record lists doubts.", "r²SCAN+rVV10": 0.5, "PBEsol": 0.52, "rev-vdW-DF2": 0.47}, {"member": "Pd", "note": "Its own record lists doubts.", "r²SCAN+rVV10": 1.65, "PBEsol": 1.58, "rev-vdW-DF2": 1.55}, {"member": "Pt", "note": "Its own record lists doubts.", "r²SCAN+rVV10": 2.55, "PBEsol": 2.54, "rev-vdW-DF2": 2.4}, {"member": "Re", "note": "A stack of 1 under which the substrate had torn or sheared, by over 0.8 Å, was 0.20 eV lower in r²SCAN+rVV10, and was set aside. Its own record lists doubts.", "r²SCAN+rVV10": 4.95, "PBEsol": 4.81, "rev-vdW-DF2": 4.85}, {"member": "Ti", "r²SCAN+rVV10": 1.56, "PBEsol": 1.54, "rev-vdW-DF2": 1.6}, {"member": "W", "note": "A stack of 1 under which the substrate had torn or sheared, by over 0.8 Å, was 0.38 eV lower in r²SCAN+rVV10, and was set aside. Its own record lists doubts.", "r²SCAN+rVV10": 4.75, "PBEsol": 4.41, "rev-vdW-DF2": 4.48}, {"member": "Zn", "r²SCAN+rVV10": 1.08, "PBEsol": 0.99, "rev-vdW-DF2": 0.7}], "agreement": {"margin": 0.04, "all methods": {"on_each_member's_sign": {"agree": 15, "disagree": 0}, "on_each_pair's_order": {"agree": 102, "disagree": 1, "too_close_to_tell": 2}}, "PBEsol against r²SCAN+rVV10": {"on_each_member's_sign": {"agree": 15, "disagree": 0}, "on_each_pair's_order": {"agree": 102, "disagree": 0, "too_close_to_tell": 3}, "mean_difference": -0.0847, "mean_absolute_difference_as_percent_of_the_mean_size": 3.9, "mean_absolute_difference_in_changes_between_members_as_percent_of_their_mean_size": 5.7}, "rev-vdW-DF2 against r²SCAN+rVV10": {"on_each_member's_sign": {"agree": 15, "disagree": 0}, "on_each_pair's_order": {"agree": 103, "disagree": 1, "too_close_to_tell": 1}, "mean_difference": -0.142, "mean_absolute_difference_as_percent_of_the_mean_size": 6.6, "mean_absolute_difference_in_changes_between_members_as_percent_of_their_mean_size": 8.2}}}, {"quantity": "layer 2's energy per atom over the bulk metal, in eV", "methods_and_checks": ["Slab DFT in our DFT code, on pseudomorphic layers in the face's smallest cell, whose stacking r²SCAN+rVV10 chose and each method relaxed (VASP's values are single points). A negative first layer wets. This method missed our own mark against measurements. In r²SCAN+rVV10 the first layer's sign gave the observed growth in 29 of 35 pairs, and wrongly said 'wets' in 1 and 'does not wet' in 5, while guessing that metals alone are wetted gets 29. Most of the latter misses are cobalt's. Real growth needn't be in equilibrium, and no nitride or carbide was among those pairs. On twelve of their own faces, metals' layers, which should be zero, were within 0.04 eV of it (about 1% of their cohesive energies). The smallest cell can hold a layer that isn't stable. "], "members": [{"member": "Ag", "r²SCAN+rVV10": 0.23, "PBEsol": 0.21, "rev-vdW-DF2": 0.23}, {"member": "Al", "r²SCAN+rVV10": 0.39, "PBEsol": 0.31, "rev-vdW-DF2": 0.31}, {"member": "Au", "r²SCAN+rVV10": 0.15, "PBEsol": 0.14, "rev-vdW-DF2": 0.18}, {"member": "Hf", "r²SCAN+rVV10": -0.35, "PBEsol": -0.4, "rev-vdW-DF2": -0.42}, {"member": "Ir", "r²SCAN+rVV10": 0.65, "PBEsol": 0.69, "rev-vdW-DF2": 0.62}, {"member": "Mg", "r²SCAN+rVV10": 0.08, "PBEsol": 0.07, "rev-vdW-DF2": 0.08}, {"member": "Mo", "r²SCAN+rVV10": -0.77, "PBEsol": -0.67, "rev-vdW-DF2": -0.83}, {"member": "Nb", "note": "Its own record lists doubts.", "r²SCAN+rVV10": -0.21, "PBEsol": -0.17, "rev-vdW-DF2": -0.23}, {"member": "Pb", "note": "Its own record lists doubts.", "r²SCAN+rVV10": -0.13, "PBEsol": -0.1, "rev-vdW-DF2": -0.06}, {"member": "Pd", "note": "Its own record lists doubts.", "r²SCAN+rVV10": 0.53, "PBEsol": 0.64, "rev-vdW-DF2": 0.49}, {"member": "Pt", "note": "Its own record lists doubts.", "r²SCAN+rVV10": 0.36, "PBEsol": 0.32, "rev-vdW-DF2": 0.28}, {"member": "Re", "note": "A stack of 1 under which the substrate had torn or sheared, by over 0.8 Å, was 0.20 eV lower in r²SCAN+rVV10, and was set aside. Its own record lists doubts.", "r²SCAN+rVV10": -1.0, "PBEsol": -0.9, "rev-vdW-DF2": -1.13}, {"member": "Ti", "r²SCAN+rVV10": -0.07, "PBEsol": -0.03, "rev-vdW-DF2": -0.06}, {"member": "W", "note": "A stack of 1 under which the substrate had torn or sheared, by over 0.8 Å, was 0.38 eV lower in r²SCAN+rVV10, and was set aside. Its own record lists doubts.", "r²SCAN+rVV10": -0.93, "PBEsol": -0.84, "rev-vdW-DF2": -1.03}, {"member": "Zn", "r²SCAN+rVV10": 0.4, "PBEsol": 0.37, "rev-vdW-DF2": 0.38}], "agreement": {"margin": 0.04, "all methods": {"on_each_member's_sign": {"agree": 14, "disagree": 0, "too_close_to_tell": 1}, "on_each_pair's_order": {"agree": 101, "disagree": 0, "too_close_to_tell": 4}}, "PBEsol against r²SCAN+rVV10": {"on_each_member's_sign": {"agree": 14, "disagree": 0, "too_close_to_tell": 1}, "on_each_pair's_order": {"agree": 102, "disagree": 0, "too_close_to_tell": 3}, "mean_difference": 0.0207, "mean_absolute_difference_as_percent_of_the_mean_size": 12.6, "mean_absolute_difference_in_changes_between_members_as_percent_of_their_mean_size": 11.8}, "rev-vdW-DF2 against r²SCAN+rVV10": {"on_each_member's_sign": {"agree": 15, "disagree": 0}, "on_each_pair's_order": {"agree": 101, "disagree": 0, "too_close_to_tell": 4}, "mean_difference": -0.0347, "mean_absolute_difference_as_percent_of_the_mean_size": 11.8, "mean_absolute_difference_in_changes_between_members_as_percent_of_their_mean_size": 10.3}}}]}